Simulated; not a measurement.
{"series": "Single impacts of Ar on bare Si(100), with buckled dimers (p(2×2)), after adding 13.5 F per nm², along the normal, aimed at point 2 of an evenly scattered sequence", "what_changes": "the impact's energy", "about": "These values are gathered from the members' own records, and the series may have further members that aren't given here. A pair of members is compared in the methods that have both. The methods disagree on it if two put it in opposite orders, each by more than any stated margin, and it's otherwise too close to tell if one is within that margin. Signs are counted likewise. A percentage is null where the mean size is within the margin. Agreement between methods doesn't show that they're right.", "quantities": [{"quantity": "the projectile's greatest depth beneath the host's highest atom, in Å", "methods_and_checks": ["Each value is from one trajectory of a neutral atom into a slab at rest, by Born–Oppenheimer dynamics in VASP in the functional that is named. It hasn't been checked against measurements."], "members": [{"member": "25 eV", "r²SCAN": 1.36}, {"member": "50 eV", "note": "Its own record lists a doubt.", "r²SCAN": 3.04}]}, {"quantity": "the greatest kinetic energy of any of the slab's atoms, in eV", "methods_and_checks": ["Each value is from one trajectory of a neutral atom into a slab at rest, by Born–Oppenheimer dynamics in VASP in the functional that is named. It hasn't been checked against measurements."], "members": [{"member": "25 eV", "r²SCAN": 6.89}, {"member": "50 eV", "note": "Its own record lists a doubt.", "r²SCAN": 10.22}]}, {"quantity": "the potential energy at the step with the greatest force on the projectile, in eV", "methods_and_checks": ["Single points in VASP on structures from one r²SCAN trajectory for each member, counted from the slab at rest and the projectile far away. All the methods share those structures, and what an impact leaves is partly chance, so their agreement doesn't make a jump between members a trend. No such energy has been checked against a measurement."], "members": [{"member": "25 eV", "r²SCAN": 5.83, "r²SCAN+rVV10": 5.67, "PBEsol": 5.48, "RPBE": 6.54, "HSE06": 5.89}, {"member": "50 eV", "note": "Its own record lists a doubt.", "r²SCAN": 9.02, "r²SCAN+rVV10": 8.85, "PBEsol": 8.47, "RPBE": 9.72}], "agreement": {"margin": 0.2, "all methods": {"on_each_member's_sign": {"agree": 2, "disagree": 0}, "on_each_pair's_order": {"agree": 1, "disagree": 0}}, "r²SCAN+rVV10 against r²SCAN": {"on_each_member's_sign": {"agree": 2, "disagree": 0}, "on_each_pair's_order": {"agree": 1, "disagree": 0}, "mean_difference": -0.165, "mean_absolute_difference_as_percent_of_the_mean_size": 2.2, "mean_absolute_difference_in_changes_between_members_as_percent_of_their_mean_size": 0.3}, "PBEsol against r²SCAN": {"on_each_member's_sign": {"agree": 2, "disagree": 0}, "on_each_pair's_order": {"agree": 1, "disagree": 0}, "mean_difference": -0.45, "mean_absolute_difference_as_percent_of_the_mean_size": 6.1, "mean_absolute_difference_in_changes_between_members_as_percent_of_their_mean_size": 6.3}, "RPBE against r²SCAN": {"on_each_member's_sign": {"agree": 2, "disagree": 0}, "on_each_pair's_order": {"agree": 1, "disagree": 0}, "mean_difference": 0.705, "mean_absolute_difference_as_percent_of_the_mean_size": 9.5, "mean_absolute_difference_in_changes_between_members_as_percent_of_their_mean_size": 0.3}}}, {"quantity": "the lasting energy of the relaxed slab and of all that left it, in eV", "methods_and_checks": ["Single points in VASP on structures from one r²SCAN trajectory for each member, counted from the slab at rest and the projectile far away. All the methods share those structures, and what an impact leaves is partly chance, so their agreement doesn't make a jump between members a trend. No such energy has been checked against a measurement. The periodic cells are small, which can change what leaves and the damage. Such cells were tested against much larger ones with Ar, on a learned potential. Where either cell lost an atom off its top, both lost as many in about 70%. The counts of broken bonds differed by 28% of their mean. Bonds are judged by distance."], "members": [{"member": "25 eV", "note": "One k-point couples the damage to its periodic images, so each method's value includes +0.17 eV, by which a shifted 2×2 mesh changes r²SCAN's on the same structures.", "r²SCAN": 4.38, "r²SCAN+rVV10": 4.31, "PBEsol": 3.84, "RPBE": 4.33}, {"member": "50 eV", "note": "One k-point couples the damage to its periodic images, so each method's value includes +0.37 eV, by which a shifted 2×2 mesh changes r²SCAN's on the same structures. Its own record lists a doubt.", "r²SCAN": 6.31, "r²SCAN+rVV10": 6.53, "PBEsol": 5.47, "RPBE": 4.78}], "agreement": {"margin": 0.3, "all methods": {"on_each_member's_sign": {"agree": 2, "disagree": 0}, "on_each_pair's_order": {"agree": 1, "disagree": 0}}, "r²SCAN+rVV10 against r²SCAN": {"on_each_member's_sign": {"agree": 2, "disagree": 0}, "on_each_pair's_order": {"agree": 1, "disagree": 0}, "mean_difference": 0.075, "mean_absolute_difference_as_percent_of_the_mean_size": 2.7, "mean_absolute_difference_in_changes_between_members_as_percent_of_their_mean_size": 15.0}, "PBEsol against r²SCAN": {"on_each_member's_sign": {"agree": 2, "disagree": 0}, "on_each_pair's_order": {"agree": 1, "disagree": 0}, "mean_difference": -0.69, "mean_absolute_difference_as_percent_of_the_mean_size": 12.9, "mean_absolute_difference_in_changes_between_members_as_percent_of_their_mean_size": 15.5}, "RPBE against r²SCAN": {"on_each_member's_sign": {"agree": 2, "disagree": 0}, "on_each_pair's_order": {"agree": 1, "disagree": 0}, "mean_difference": -0.79, "mean_absolute_difference_as_percent_of_the_mean_size": 14.8, "mean_absolute_difference_in_changes_between_members_as_percent_of_their_mean_size": 76.7}}}]}